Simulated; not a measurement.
{"material": "Fm-3m Na₂Se(111) on R-3 ScCl₃(0001)", "family": "junctions of semiconductors and insulators", "design": {"substrate": "ScCl3", "film": "Na2Se", "fit": 1}, "method": "One abrupt interface between two stoichiometric slabs in vacuum, at 0 K, with the film strained to the substrate. Indices are on the axes of each space group's standard setting. Each crystal was relaxed beforehand in r²SCAN+rVV10 in VASP. The learned potential PET-MAD ranked its faces and endings, and with D3 chose the arrangement, and but for magnetic metals and some other magnets set the film's thinning and inner displacements and each slab's far face, which DFT holds as they are. r²SCAN+rVV10 in our DFT code (PAW, 480 eV, dipole correction) relaxed up to 6 Å on each side of the interface, and the same atoms of each slab alone, for up to three pairs of endings. The values are those of the pair with the highest work of separation less the cost of its two cuts, which is the potential's less what the bare slabs gain in DFT. Band edges are those of the unstrained bulk crystals in HSE06, plus any spin–orbit shift from r²SCAN in VASP, lined up by the atoms' potentials in each slab's middle, and followed to the interface along any field there.", "check_against_measurements": {"summary": "The valence offsets were compared with published measurements on 103 pairs, whatever face was measured, and the conduction offsets on 40, many of them derived from measured gaps. They were 0.91 and 0.93 eV off (root mean square). Half of the valence offsets were within 0.38 eV, but 19 missed by over 1 eV, and the worst by 3.9 eV. Sorted afterwards, those with a face that is said to be made neutral by a partly filled plane, or with a warning of a field, did no better than predicting no change, and those with a gap of over 6 eV were about 1.2 eV off. The work and the dipole are unchecked. About a fifth of the library was added after this comparison: most of its magnets, ordered alloys and semimetals, every crystal of over 24 atoms, and those with Pr, Nd or a noble gas.", "properties": {"valence offset": {"bar": "missed, with a mean error in a change of 0.92 eV, against a bar of 0.35 and 1.76 for predicting no change", "least_change_taken_as_resolved": "0.95 eV"}, "conduction offset": {"bar": "missed, with a mean error in a change of 0.70 eV, against a bar of 0.35 and 1.42 for predicting no change", "least_change_taken_as_resolved": "0.95 eV"}}}, "known_limit": "Our DFT code often warns that a k-mesh, which is shifted off Γ, lacks the crystal's symmetry. For 107 bulk crystals with that warning, the HSE06 gaps were within 0.1 eV of VASP's. Its effect on the slabs is untested.", "warnings": ["Nothing tests how far the two crystals would react in time, or whether this interface could be grown. Other faces, endings or oxygen contents can give very different values."], "substrate": {"formula": "ScCl3", "space_group": "R-3", "lattice_lengths_A": [6.348, 6.348, 17.608], "face": "(0001)", "cells_in_the_ending": 1, "outer_planes_before_relaxing": "Cl₃, Sc₂ at 1.4 Å, Cl₃ at 2.8 Å", "on_the_relaxed_bare_face": "each element's outermost atom lies at a depth of 0.0 Å for Cl and 1.4 Å for Sc", "hse06_gap_eV": 5.15, "r2scan_rvv10_gap_without_spin_orbit_coupling_eV": 4.08, "spin_orbit_coupling_included": false, "bare_ionisation_energy_eV": 8.86, "bare_electron_affinity_eV": 3.71}, "film": {"formula": "Na2Se", "space_group": "Fm-3m", "lattice_lengths_A": [6.736, 6.736, 6.736], "face": "(111)", "cells_in_the_ending": 1, "outer_planes_before_relaxing": "Na, Se at 1.0 Å, Na at 1.9 Å", "on_the_relaxed_bare_face": "each element's outermost atom lies at a depth of 0.0 Å for Na and 0.8 Å for Se", "note": "The lattice lengths are the unstrained crystal's, and the bare levels the strained film's.", "hse06_gap_eV": 2.95, "r2scan_rvv10_gap_without_spin_orbit_coupling_eV": 2.66, "spin_orbit_coupling_included": true, "bare_ionisation_energy_eV": 4.52, "bare_electron_affinity_eV": 1.58}, "fit": "7 cells of Na₂Se(111) on 4 of ScCl₃(0001), with [2-31] along [1-210], in 139.6 Å² and 233 atoms; the film is strained by +0.8% and +0.8% in the plane and −0.4% along its normal", "values": {"valence_offset_eV": 4.04, "conduction_offset_eV": 1.83, "work_of_separation_J_per_m2": 0.18, "shortest_distance_across_A": 2.92, "interface_dipole_eV": -0.3, "alignment": "staggered (type II), with the lower conduction edge in ScCl₃ and the higher valence edge in Na₂Se"}, "standard_errors": {}, "definitions": {"valence_offset_eV": "The film's valence edge less the substrate's.", "conduction_offset_eV": "The film's conduction edge less the substrate's.", "work_of_separation_J_per_m2": "The energy to part the interface into two relaxed slabs, with the film still strained.", "shortest_distance_across_A": "The shortest distance between an atom of the substrate and one of the film.", "interface_dipole_eV": "How far joining raises the film's levels against the substrate's, from where a common vacuum level puts them."}, "search": ["the learned potential PET-MAD, with D3's dispersion, relaxed 32 placings, and has a work of separation of 0.36 J/m² for this one", "ScCl₃ ends, before relaxing and in one cell of its face, in Cl₃, Sc₂ at 1.4 Å, Cl₃ at 2.8 Å", "Na₂Se ends, before relaxing and in one cell of its face, in Na, Se at 1.0 Å, Na at 1.9 Å"], "other_endings": [], "bonding": "shortest distance across 2.92 Å (Na–Cl, the film's atom first); contacts within 1.17 times their covalent radii and 0.7 Å of both atoms' shortest: Na–Cl 3.6 per nm² at 2.92–3.08 Å", "structure": {"cell_A": [[12.696, 0.0, 0.0], [-6.348, 10.995, 0.0], [0.0, 0.0, 53.76]], "symbols": "Cl Cl Cl Sc Sc Cl Cl Cl Cl Cl Cl Sc Sc Cl Cl Cl Cl Cl Cl Sc Sc Cl Cl Cl Cl Cl Cl Sc Sc Cl Cl Cl Cl Cl Cl Sc Sc Cl Cl Cl Cl Cl Cl Sc Sc Cl Cl Cl Cl Cl Cl Sc Sc Cl Cl Cl Cl Cl Cl Sc Sc Cl Cl Cl Cl Cl Cl Sc Sc Cl Cl Cl Cl Cl Cl Sc Sc Cl Cl Cl Cl Cl Cl Sc Sc Cl Cl Cl Cl Cl Cl Sc Sc Cl Cl Cl Cl Cl Cl Sc Sc Cl Cl Cl Cl Cl Cl Sc Sc Cl Cl Cl Cl Cl Cl Sc Sc Cl Cl Cl Cl Cl Cl Sc Sc Cl Cl Cl Na Se Na Na Se Na Na Se Na Na Se Na Na Se Na Na Se Na Na Se Na Na Se Na Na Se Na Na Se Na Na Se Na Na Se Na Na Se Na Na Se Na Na Se Na Na Se Na Na Se Na Na Se Na Na Se Na Na Se Na Na Se Na Na Se Na Na Se Na Na Se Na Na Se Na Na Se Na Na Se Na Na Se Na Na Se Na Na Se Na Na Se Na Na Se Na Na Se Na Na Se Na Na Se Na", "substrate_atoms": 128, "positions_from_the_learned_potential_A": [[4.08, 3.67, 6.58], [4.31, 0.13, 6.58], [1.13, 1.7, 6.58], [3.17, 1.83, 8.0], [12.69, 0.0, 8.0], [2.26, 3.66, 9.41], [5.21, 1.71, 9.41], [2.04, 0.13, 9.41], [0.92, 1.83, 12.48], [-2.05, 3.78, 12.48], [1.13, 5.38, 12.48], [-3.17, 5.5, 13.89], [-0.0, 3.67, 13.89], [-0.92, 1.83, 15.31], [-1.13, 5.38, 15.31], [2.05, 3.79, 15.31], [4.09, 0.0, 18.35], [1.13, 1.95, 18.35], [4.3, 3.54, 18.35], [-0.0, 3.67, 19.76], [3.17, 1.83, 19.76], [-0.92, 5.5, 21.18], [2.05, 3.55, 21.18], [-1.13, 1.95, 21.18], [4.08, 3.68, 24.17], [4.26, 0.11, 24.19], [1.08, 1.74, 24.22], [3.16, 1.85, 25.56], [12.69, 0.01, 25.62], [2.3, 3.7, 27.04], [5.2, 1.74, 26.99], [2.03, 0.19, 27.08], [0.91, 9.16, 6.58], [1.13, 5.63, 6.58], [-2.04, 7.2, 6.58], [-0.0, 7.33, 8.0], [9.52, 5.5, 8.0], [-0.92, 9.16, 9.41], [2.04, 7.21, 9.41], [-1.13, 5.63, 9.41], [-2.25, 7.33, 12.48], [-5.22, 9.28, 12.48], [-2.05, 10.88, 12.48], [-6.35, 11.0, 13.89], [-3.17, 9.16, 13.89], [-4.09, 7.33, 15.31], [-4.3, 10.88, 15.31], [-1.13, 9.28, 15.31], [0.92, 5.5, 18.35], [-2.05, 7.45, 18.35], [1.13, 9.04, 18.35], [-3.17, 9.16, 19.76], [-0.0, 7.33, 19.76], [-4.09, 10.99, 21.18], [-1.13, 9.04, 21.18], [-4.3, 7.45, 21.18], [0.92, 9.18, 24.21], [1.12, 5.62, 24.21], [-2.07, 7.22, 24.22], [-0.01, 7.35, 25.58], [9.51, 5.47, 25.57], [-0.93, 9.19, 27.02], [2.04, 7.21, 27.03], [-1.13, 5.62, 27.03], [10.43, 3.67, 6.58], [10.66, 0.13, 6.58], [7.48, 1.7, 6.58], [9.52, 1.83, 8.0], [6.34, 0.0, 8.0], [8.6, 3.66, 9.41], [11.56, 1.71, 9.41], [8.39, 0.13, 9.41], [7.27, 1.83, 12.48], [4.3, 3.78, 12.48], [7.47, 5.38, 12.48], [3.17, 5.5, 13.89], [6.35, 3.67, 13.89], [5.43, 1.83, 15.31], [5.22, 5.38, 15.31], [8.4, 3.79, 15.31], [10.44, 0.0, 18.35], [7.48, 1.95, 18.35], [10.65, 3.54, 18.35], [6.35, 3.67, 19.76], [9.52, 1.83, 19.76], [5.43, 5.5, 21.18], [8.39, 3.55, 21.18], [5.22, 1.95, 21.18], [10.47, 3.65, 24.21], [10.64, 0.08, 24.23], [7.47, 1.71, 24.18], [9.51, 1.82, 25.58], [6.32, 0.03, 25.56], [8.6, 3.64, 27.01], [11.53, 1.68, 27.08], [8.34, 0.16, 27.06], [7.25, 9.16, 6.58], [7.48, 5.63, 6.58], [4.31, 7.2, 6.58], [6.34, 7.33, 8.0], [3.17, 5.5, 8.0], [5.43, 9.16, 9.41], [8.39, 7.21, 9.41], [5.22, 5.63, 9.41], [4.09, 7.33, 12.48], [1.13, 9.28, 12.48], [4.3, 10.88, 12.48], [-0.0, 11.0, 13.89], [3.17, 9.16, 13.89], [2.25, 7.33, 15.31], [2.05, 10.88, 15.31], [5.22, 9.28, 15.31], [7.27, 5.5, 18.35], [4.3, 7.45, 18.35], [7.47, 9.04, 18.35], [3.17, 9.16, 19.76], [6.35, 7.33, 19.76], [2.25, 10.99, 21.18], [5.22, 9.04, 21.18], [2.05, 7.45, 21.18], [7.31, 9.19, 24.23], [7.48, 5.62, 24.19], [4.3, 7.26, 24.2], [6.35, 7.35, 25.58], [3.2, 5.52, 25.56], [5.47, 9.15, 27.08], [8.38, 7.17, 27.06], [5.24, 5.63, 27.0], [7.24, 6.52, 47.18], [5.43, 8.62, 46.33], [-4.54, 9.14, 45.31], [5.42, 8.61, 43.39], [-4.55, 9.14, 42.42], [7.24, 6.52, 41.45], [-4.55, 9.14, 39.51], [7.24, 6.52, 38.55], [5.43, 8.61, 37.58], [7.24, 6.52, 35.64], [5.43, 8.61, 34.67], [-4.55, 9.13, 33.66], [5.43, 8.61, 31.71], [-4.54, 9.12, 30.79], [7.24, 6.5, 29.81], [8.15, 1.81, 47.18], [6.34, 3.9, 46.33], [9.06, 4.43, 45.31], [6.33, 3.9, 43.39], [9.06, 4.42, 42.42], [8.15, 1.81, 41.45], [9.06, 4.42, 39.51], [8.15, 1.81, 38.55], [6.33, 3.9, 37.58], [8.15, 1.81, 35.64], [6.34, 3.9, 34.67], [9.06, 4.42, 33.67], [6.33, 3.89, 31.72], [9.06, 4.41, 30.81], [8.15, 1.79, 29.78], [3.62, 3.38, 47.18], [1.8, 5.48, 46.33], [4.53, 6.0, 45.31], [1.8, 5.47, 43.39], [4.52, 5.99, 42.42], [3.61, 3.38, 41.45], [4.52, 5.99, 39.51], [3.61, 3.38, 38.55], [1.8, 5.47, 37.58], [3.61, 3.38, 35.64], [1.8, 5.47, 34.67], [4.52, 6.0, 33.67], [1.8, 5.47, 31.72], [4.52, 5.99, 30.81], [3.61, 3.37, 29.82], [2.71, 8.09, 47.18], [0.9, 10.19, 46.33], [3.62, 10.71, 45.31], [0.89, 10.18, 43.39], [3.61, 10.71, 42.42], [2.71, 8.09, 41.45], [3.61, 10.71, 39.51], [2.71, 8.09, 38.55], [0.89, 10.18, 37.58], [2.71, 8.09, 35.64], [0.89, 10.18, 34.67], [3.61, 10.71, 33.66], [0.89, 10.17, 31.71], [3.62, 10.7, 30.8], [2.71, 8.09, 29.81], [-1.82, 9.66, 47.18], [2.71, 0.76, 46.33], [5.44, 1.29, 45.31], [2.7, 0.75, 43.39], [5.43, 1.28, 42.42], [-1.83, 9.66, 41.45], [5.43, 1.28, 39.51], [-1.83, 9.66, 38.55], [2.71, 0.76, 37.58], [-1.83, 9.66, 35.64], [2.71, 0.76, 34.67], [5.43, 1.28, 33.66], [2.69, 0.74, 31.71], [5.43, 1.26, 30.8], [-1.84, 9.64, 29.82], [-0.01, 0.24, 47.18], [10.87, 2.33, 46.33], [0.9, 2.86, 45.31], [10.86, 2.33, 43.39], [0.89, 2.85, 42.42], [-0.01, 0.23, 41.45], [0.89, 2.85, 39.51], [-0.01, 0.23, 38.55], [10.87, 2.33, 37.58], [-0.01, 0.23, 35.64], [10.87, 2.33, 34.67], [0.89, 2.85, 33.66], [10.87, 2.31, 31.71], [0.9, 2.84, 30.8], [-0.01, 0.23, 29.77], [-0.92, 4.95, 47.18], [-2.73, 7.05, 46.33], [-0.0, 7.57, 45.31], [-2.74, 7.04, 43.39], [-0.01, 7.57, 42.42], [-0.92, 4.95, 41.45], [-0.01, 7.56, 39.51], [-0.92, 4.95, 38.55], [-2.73, 7.04, 37.58], [-0.92, 4.95, 35.64], [-2.73, 7.04, 34.67], [-0.02, 7.56, 33.67], [-2.74, 7.03, 31.71], [-0.01, 7.56, 30.82], [-0.91, 4.93, 29.86]], "relaxed_positions_A": [[4.08, 3.67, 6.58], [4.31, 0.13, 6.58], [1.13, 1.7, 6.58], [3.17, 1.83, 8.0], [12.69, 0.0, 8.0], [2.26, 3.66, 9.41], [5.21, 1.71, 9.41], [2.04, 0.13, 9.41], [0.92, 1.83, 12.48], [-2.05, 3.78, 12.48], [1.13, 5.38, 12.48], [-3.17, 5.5, 13.89], [0.0, 3.67, 13.89], [-0.92, 1.83, 15.31], [-1.13, 5.38, 15.31], [2.05, 3.79, 15.31], [4.09, 0.0, 18.35], [1.13, 1.95, 18.35], [4.3, 3.54, 18.35], [0.0, 3.67, 19.76], [3.17, 1.83, 19.76], [-0.92, 5.5, 21.18], [2.05, 3.55, 21.18], [-1.13, 1.95, 21.18], [4.07, 3.68, 24.19], [4.27, 0.12, 24.21], [1.09, 1.73, 24.23], [3.16, 1.85, 25.61], [12.69, 0.0, 25.64], [2.29, 3.69, 27.06], [5.2, 1.74, 27.01], [2.02, 0.18, 27.08], [0.91, 9.16, 6.58], [1.13, 5.63, 6.58], [-2.04, 7.2, 6.58], [-0.0, 7.33, 8.0], [9.52, 5.5, 8.0], [-0.92, 9.16, 9.41], [2.04, 7.21, 9.41], [-1.13, 5.63, 9.41], [-2.25, 7.33, 12.48], [-5.22, 9.28, 12.48], [-2.05, 10.88, 12.48], [-6.35, 11.0, 13.89], [-3.17, 9.16, 13.89], [-4.09, 7.33, 15.31], [-4.3, 10.88, 15.31], [-1.13, 9.28, 15.31], [0.92, 5.5, 18.35], [-2.05, 7.45, 18.35], [1.13, 9.04, 18.35], [-3.17, 9.16, 19.76], [0.0, 7.33, 19.76], [-4.09, 10.99, 21.18], [-1.13, 9.04, 21.18], [-4.3, 7.45, 21.18], [0.91, 9.18, 24.23], [1.13, 5.64, 24.23], [-2.05, 7.21, 24.23], [-0.0, 7.34, 25.63], [9.51, 5.47, 25.62], [-0.93, 9.18, 27.04], [2.05, 7.22, 27.05], [-1.13, 5.62, 27.04], [10.43, 3.67, 6.58], [10.66, 0.13, 6.58], [7.48, 1.7, 6.58], [9.52, 1.83, 8.0], [6.34, 0.0, 8.0], [8.6, 3.66, 9.41], [11.56, 1.71, 9.41], [8.39, 0.13, 9.41], [7.27, 1.83, 12.48], [4.3, 3.78, 12.48], [7.47, 5.38, 12.48], [3.17, 5.5, 13.89], [6.35, 3.67, 13.89], [5.43, 1.83, 15.31], [5.22, 5.38, 15.31], [8.4, 3.79, 15.31], [10.44, 0.0, 18.35], [7.48, 1.95, 18.35], [10.65, 3.54, 18.35], [6.35, 3.67, 19.76], [9.52, 1.83, 19.76], [5.43, 5.5, 21.18], [8.39, 3.55, 21.18], [5.22, 1.95, 21.18], [10.45, 3.65, 24.22], [10.64, 0.09, 24.23], [7.48, 1.71, 24.19], [9.51, 1.82, 25.62], [6.32, 0.04, 25.61], [8.59, 3.65, 27.03], [11.54, 1.68, 27.08], [8.35, 0.16, 27.07], [7.25, 9.16, 6.58], [7.48, 5.63, 6.58], [4.31, 7.2, 6.58], [6.34, 7.33, 8.0], [3.17, 5.5, 8.0], [5.43, 9.16, 9.41], [8.39, 7.21, 9.41], [5.22, 5.63, 9.41], [4.09, 7.33, 12.48], [1.13, 9.28, 12.48], [4.3, 10.88, 12.48], [0.0, 11.0, 13.89], [3.17, 9.16, 13.89], [2.25, 7.33, 15.31], [2.05, 10.88, 15.31], [5.22, 9.28, 15.31], [7.27, 5.5, 18.35], [4.3, 7.45, 18.35], [7.47, 9.04, 18.35], [3.17, 9.16, 19.76], [6.35, 7.33, 19.76], [2.25, 10.99, 21.18], [5.22, 9.04, 21.18], [2.05, 7.45, 21.18], [7.29, 9.18, 24.23], [7.48, 5.63, 24.2], [4.3, 7.25, 24.21], [6.35, 7.34, 25.62], [3.2, 5.51, 25.61], [5.48, 9.16, 27.09], [8.38, 7.18, 27.07], [5.24, 5.63, 27.02], [7.25, 6.51, 47.14], [5.43, 8.61, 46.29], [-4.54, 9.13, 45.27], [5.42, 8.6, 43.35], [-4.55, 9.13, 42.38], [7.24, 6.51, 41.41], [-4.55, 9.13, 39.47], [7.24, 6.51, 38.51], [5.43, 8.6, 37.54], [7.24, 6.51, 35.6], [5.43, 8.6, 34.63], [-4.55, 9.13, 33.65], [5.43, 8.61, 31.71], [-4.55, 9.13, 30.72], [7.25, 6.5, 29.83], [8.15, 1.8, 47.14], [6.34, 3.89, 46.29], [9.07, 4.42, 45.27], [6.33, 3.89, 43.35], [9.06, 4.41, 42.38], [8.15, 1.8, 41.41], [9.06, 4.41, 39.47], [8.15, 1.8, 38.51], [6.34, 3.89, 37.54], [8.15, 1.8, 35.6], [6.34, 3.89, 34.63], [9.06, 4.41, 33.66], [6.34, 3.89, 31.72], [9.06, 4.41, 30.73], [8.15, 1.79, 29.81], [3.62, 3.37, 47.14], [1.81, 5.47, 46.29], [4.53, 5.99, 45.27], [1.8, 5.46, 43.35], [4.52, 5.98, 42.38], [3.62, 3.37, 41.41], [4.52, 5.98, 39.47], [3.62, 3.37, 38.51], [1.8, 5.46, 37.54], [3.62, 3.37, 35.6], [1.8, 5.46, 34.63], [4.52, 5.99, 33.66], [1.8, 5.46, 31.72], [4.52, 5.98, 30.72], [3.61, 3.37, 29.83], [2.71, 8.08, 47.14], [0.9, 10.18, 46.29], [3.62, 10.7, 45.27], [0.89, 10.17, 43.35], [3.62, 10.7, 42.38], [2.71, 8.08, 41.41], [3.62, 10.7, 39.47], [2.71, 8.08, 38.51], [0.89, 10.17, 37.54], [2.71, 8.08, 35.6], [0.9, 10.17, 34.63], [3.62, 10.7, 33.65], [0.9, 10.17, 31.72], [3.62, 10.7, 30.71], [2.71, 8.09, 29.83], [-1.82, 9.65, 47.14], [2.71, 0.75, 46.29], [5.44, 1.28, 45.27], [2.7, 0.74, 43.35], [5.43, 1.27, 42.38], [-1.83, 9.65, 41.41], [5.43, 1.27, 39.47], [-1.83, 9.65, 38.51], [2.71, 0.75, 37.54], [-1.83, 9.65, 35.6], [2.71, 0.75, 34.63], [5.43, 1.27, 33.66], [2.7, 0.74, 31.72], [5.43, 1.27, 30.73], [-1.83, 9.64, 29.84], [-0.01, 0.23, 47.14], [10.87, 2.32, 46.29], [0.9, 2.85, 45.27], [10.87, 2.32, 43.35], [0.9, 2.84, 42.38], [-0.01, 0.22, 41.41], [0.89, 2.84, 39.47], [-0.01, 0.22, 38.51], [10.87, 2.32, 37.54], [-0.01, 0.22, 35.6], [10.87, 2.32, 34.63], [0.9, 2.84, 33.66], [10.87, 2.31, 31.72], [0.9, 2.83, 30.72], [-0.01, 0.23, 29.8], [-0.92, 4.94, 47.14], [-2.73, 7.04, 46.29], [-0.0, 7.56, 45.27], [-2.74, 7.03, 43.35], [-0.01, 7.56, 42.38], [-0.92, 4.94, 41.41], [-0.01, 7.55, 39.47], [-0.92, 4.94, 38.51], [-2.73, 7.03, 37.54], [-0.92, 4.94, 35.6], [-2.73, 7.03, 34.63], [-0.01, 7.56, 33.65], [-2.73, 7.03, 31.72], [-0.01, 7.55, 30.73], [-0.91, 4.93, 29.87]], "largest_force_eV_per_A": 0.009}, "run_times": ["structure search with the learned potential PET-MAD and D3 (233 atoms): 202 s on 16 vCPUs (AMD EPYC).", "r²SCAN+rVV10 potentials and edges of a bulk crystal in our DFT code, 2 runs (3 to 8 atoms): 4 to 7 s each on 16 vCPUs (AMD EPYC).", "HSE06 band edges of a bulk crystal in our DFT code, 2 runs (3 to 8 atoms): 5 to 12 s each on 16 vCPUs (AMD EPYC).", "r²SCAN+rVV10 relaxation of a slab in our DFT code, 3 runs (105 to 233 atoms): 47 to 1,590 s each on 16 vCPUs (AMD EPYC).", "r²SCAN+rVV10 single point of a slab in our DFT code, 3 runs (105 to 233 atoms): 45 to 337 s each on 16 vCPUs (AMD EPYC, Intel Xeon)."]}